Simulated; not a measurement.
{"formula": "La10In3As3", "space_group": "P-62m", "property": "magnetic ground state among collinear orders", "method": {"name": "r²SCAN", "program": "dft", "known_error": "On metals with no moment on V to Ni or in an f shell in our tests, it told rightly whether a magnet has a net moment or is an antiferromagnet in 4 of 7, gave moments to 7 of 18 that have no magnetic order, and made weak magnets' moments several times too large. Its competing phases and elements may have used any of our builds. Put on one zero, their energies agreed within 0.13 meV per atom in nine of ten, but about one magnetic run in fifty ended in another state."}, "notes": ["The moments are spins alone, and a site's is that within a sphere whose radius is about 0.4 of its atom's shortest bond.", "A label such as La2 counts that element's sites, in the structure's order."], "caution": "Some of these results are doubtful; see the notes after them.", "values": {"magnetic_order": "ferromagnetic", "kind_of_order_is_decided_in_this_method": false, "net_moment_μB_per_formula_unit": 0.52, "magnetisation_T": 0.012, "site_moments_μB": {"La2": 0.04}, "spin_polarisation_at_fermi_level_percent": -5}, "structure": {"cell": {"a": 9.268, "c": 6.846}, "sites": [["La", "3f", 0.2498, 0, 0], ["La", "3g", 0.7546, 0, 0.5], ["La", "4h", "1/3", "2/3", 0.2748], ["In", "3f", 0.6058, 0, 0], ["As", "3g", 0.3784, 0, 0.5]], "relaxed_in": "r²SCAN", "starting_structure": "a guess, made by putting other elements into a known structure and scaling its cell"}, "ground_state": {"method": "r²SCAN", "program": "dft", "energy_above_hull_meV_per_atom": 108}, "notes_on_the_results": {"notes": ["The polarisation is averaged over about 0.1 eV, and is negative since it favours the minority spin.", "The magnetic order is undecided, since a rougher run with opposed spins, which are slight within the atomic spheres, ended near or below parallel spins and wasn't followed up. The values are for the lowest of the other states. DFT often gives a metal weak moments that the real one lacks, so this one's may not be real.", "No state is clearly lower than this one, of those found from seven collinear starts. One rougher run, whose opposed spins are slight within the atomic spheres, ended 0.7 meV per magnetic atom below parallel spins, and isn't counted among the other states. The atoms that count as magnetic here are 3/10 of the La."]}}